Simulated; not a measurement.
{"formula": "LuBiO4", "space_group": "I4_1/a", "property": "elastic stiffness", "method": {"name": "r²SCAN, from the stresses under strains of about 1% with the atoms relaxed, at 0 K", "program": "dft", "known_error": "In our tests of r²SCAN on semiconductors and insulators without moments, the bulk modulus was typically 6% from the measured one (167 crystals), and the shear modulus 4%, mostly too high (57)."}, "notes": ["The constants are the independent ones, in Voigt's notation, with x along a and y in the plane of a and b.", "The values leave out spin–orbit coupling.", "The remaining notes are on the crystal's structure and ground state.", "The gap in r²SCAN is typically 20 to 30% too narrow, by our tests."], "caution": "The crystal's structure or ground state is in some doubt; see the notes after the results.", "values": {"bulk_modulus_GPa": null, "shear_modulus_GPa": null, "young_modulus_GPa": null, "poisson_ratio": null, "elastically_stable": false, "elastic_constants_GPa": {"C11": 287, "C12": 120, "C13": 71.1, "C33": 230, "C44": 28.7, "C66": 0.4, "C16": -40.1}, "density_g_per_cm3": 9.75}, "structure": {"origin_choice": 2, "cell": {"a": 5.263, "c": 11.012}, "sites": [["Lu", "4a", 0, 0.25, 0.125], ["Bi", "4b", 0, 0.25, 0.625], ["O", "16f", 0.2045, -0.01, 0.7208]], "relaxed_in": "r²SCAN", "starting_structure": "a guess, made by putting other elements into a known structure and scaling its cell"}, "ground_state": {"method": "r²SCAN", "program": "dft", "energy_above_hull_meV_per_atom": 7, "magnetic_order": "none"}, "notes_on_the_results": {"notes": ["The crystal is mechanically unstable, and has no moduli: a strain in the proportions ε₁ = 0.2, ε₂ = −0.2, ε₆ = 1 lowers its energy.", "The remaining notes are on the crystal's structure and ground state.", "The crystal's relaxation moved far from the starting structure.", "The crystal lies 7 meV per atom above another structure of this formula, one built by analogy with a form of LuNbO₄, in space group P2/c."]}, "run_times": {"this_property": ["r²SCAN relaxation in a fixed cell for the elastic constants, 4 runs (12 atoms, 128 k-points, 5 steps): 13 to 19 s each on 16 vCPUs (AMD EPYC), summing to 63 s.", "r²SCAN relaxation in a fixed cell for the elastic constants (12 atoms, 128 k-points, 1 step): 15 s on 4 vCPUs (AMD EPYC).", "Together these used 18 vCPU-minutes."]}}